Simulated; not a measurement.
{"series": "Adsorption of the compounds MMe3 on Si(100)-(2×1), with one Cl on each dimer atom", "what_changes": "the central atom M", "about": "These values are gathered from the members' own records, and the series may have further members that aren't given here. A pair of members is compared in the methods that have both. The methods disagree on it if two put it in opposite orders, each by more than any stated margin, and it's otherwise too close to tell if one is within that margin. Signs are counted likewise. A percentage is null where the mean size is within the margin. Agreement between methods doesn't show that they're right.", "quantities": [{"quantity": "adsorption energy, in eV", "methods_and_checks": ["Plane-wave PAW DFT, with one adsorbate in a periodic slab's cell. A learned potential proposed the poses, r²SCAN+rVV10 relaxed the best, and the other functionals took its lowest structure, which they relaxed again on metals and left as it was elsewhere, so another form may be lower in them. Each value is for the lowest structure found in which the adsorbate stays whole, counted from the clean slab and the free adsorbate, and is negative for binding. A member that reacted in every start, or in effect in its lowest structure, is missing. Reactions weren't searched for and no barrier was calculated, so a member with no remark on a lower product may be only metastable too. Members can also differ in their cell, as each one's coverage shows, and unlike surfaces in their slab's thickness and in how fully they're ended."], "members": [{"member": "BMe3", "note": "0.8 per nm²; no bond to the surface; its class is unchecked against measurements", "r²SCAN+rVV10": -0.28, "rev-vdW-DF2": -0.25, "RPBE-D3": -0.25, "HSE06-D3": -0.29, "ωB97M-V": -0.31}, {"member": "AlMe3", "note": "0.8 per nm²; no bond to the surface; counted from the monomer, though its vapour can be largely dimers; the search also met a lower product of a reaction, at -1.43 eV in r²SCAN+rVV10; its class is unchecked against measurements", "r²SCAN+rVV10": -0.38, "rev-vdW-DF2": -0.34, "RPBE-D3": -0.31, "HSE06-D3": -0.43, "ωB97M-V": -0.42}, {"member": "GaMe3", "note": "0.8 per nm²; no bond to the surface; the search also met a lower product of a reaction, at -1.19 eV in r²SCAN+rVV10; its class is unchecked against measurements", "r²SCAN+rVV10": -0.37, "rev-vdW-DF2": -0.32, "RPBE-D3": -0.31, "HSE06-D3": -0.41, "ωB97M-V": -0.4}, {"member": "InMe3", "note": "0.8 per nm²; no bond to the surface; the search also met a lower product of a reaction, at -1.43 eV in r²SCAN+rVV10; its class is unchecked against measurements", "r²SCAN+rVV10": -0.42, "rev-vdW-DF2": -0.36, "RPBE-D3": -0.34, "HSE06-D3": -0.47, "ωB97M-V": -0.44}], "agreement": {"margin": 0.05, "all methods": {"on_each_member's_sign": {"agree": 4, "disagree": 0}, "on_each_pair's_order": {"agree": 3, "disagree": 0, "too_close_to_tell": 3}}, "rev-vdW-DF2 against r²SCAN+rVV10": {"on_each_member's_sign": {"agree": 4, "disagree": 0}, "on_each_pair's_order": {"agree": 3, "disagree": 0, "too_close_to_tell": 3}, "mean_difference": 0.045, "mean_absolute_difference_as_percent_of_the_mean_size": 12.4, "mean_absolute_difference_in_changes_between_members_as_percent_of_their_mean_size": 23.3}, "RPBE-D3 against r²SCAN+rVV10": {"on_each_member's_sign": {"agree": 4, "disagree": 0}, "on_each_pair's_order": {"agree": 3, "disagree": 0, "too_close_to_tell": 3}, "mean_difference": 0.06, "mean_absolute_difference_as_percent_of_the_mean_size": 16.6, "mean_absolute_difference_in_changes_between_members_as_percent_of_their_mean_size": 37.2}, "HSE06-D3 against r²SCAN+rVV10": {"on_each_member's_sign": {"agree": 4, "disagree": 0}, "on_each_pair's_order": {"agree": 3, "disagree": 0, "too_close_to_tell": 3}, "mean_difference": -0.0375, "mean_absolute_difference_as_percent_of_the_mean_size": 10.3, "mean_absolute_difference_in_changes_between_members_as_percent_of_their_mean_size": 30.2}, "ωB97M-V against r²SCAN+rVV10": {"on_each_member's_sign": {"agree": 4, "disagree": 0}, "on_each_pair's_order": {"agree": 3, "disagree": 0, "too_close_to_tell": 3}, "mean_difference": -0.03, "mean_absolute_difference_as_percent_of_the_mean_size": 8.3, "mean_absolute_difference_in_changes_between_members_as_percent_of_their_mean_size": 14.0}}}]}